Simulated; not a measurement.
{"property": "local vibrational modes of a defect", "host": "β-Si₃N₄", "formula": "Si3N4", "defect": "C on a site of N paired with an interstitial O", "symbol": "C_N–O_i", "charge": "+2", "space_group_of_the_host": "P6_3/m", "series": ["Local modes of C on a site of N paired with another defect, in β-Si₃N₄", "Local modes of C_N–O_i in β-Si₃N₄, by charge", "Local modes of C_N–O_i(+2) across hosts"], "method": "Every value is calculated by DFT, and not measured, in the plane-wave PAW program VASP 6.6.1, and is in the meta-GGA r²SCAN unless it's under another method's name. The cell has 84 sites, on the lattice of r²SCAN in our DFT code, with one mean-value k-point, a cutoff of 500 eV and the PAW files C_GW_new, N_GW_new, O_GW_new and Si. Its charge has a uniform background, and its forces no correction for that. Each run began with a rough one in PBEsol, from neutral atoms, whose mismatch in charge can set off a BRMIX warning there. The form and spin that it starts from were the lowest at this charge in HSE06, in a search of many sites, shapes and spins in our DFT code, on an earlier build, in which this charge is stable for some Fermi levels. That leaves out states whose carrier spreads into the host's bands. Such a search misses a lower form in about 4% of cases. r²SCAN relaxed that start, and moved each light atom (C#2 and O#1) by ±0.02 Å along three axes. The other force constants began as the perfect supercell's in r²SCAN, with guessed springs for new bonds. Those that a local mode needs were then calculated, by further moves along it, until at least 95% of it lay along calculated moves. That analysis is by our own code. To compare methods, the screened hybrid HSE06 and the GGAs PBEsol and RPBE were each set to relax the defect in that cell, and to move it there along the highest of those modes, up to three (only the highest of a degenerate set), allowing for a small change in their shape. All keep that one lattice. Each method's own would change its values. There is no dispersion term, spin–orbit coupling, temperature or zero-point expansion of the lattice.", "lab_check": "For modes of heavier atoms, r²SCAN passed a check against 45 measured lines in semiconductors, with none in an oxide. It found no mode for one. Its harmonic values of the rest were 2.0% off on average and 9% at worst, and its changes between defects in one host were 8% off, with the right sign in 269 of the 270 that were over 3%. HSE06 was about 2% off, and PBEsol and RPBE 3 to 4% too low. Over both H and heavier atoms, 45 isotope shifts were 4.6% off. Most of the measured lines were read in abstracts, reviews and tables, and no mode in a gap of the host's bands was among them.", "known_error": "In 95 defects in oxides, nitrides and other crystals with wide gaps, a cell of about twice this size changed local modes by 0.5% on average and 2.6% at most, but for one that relaxed otherwise. A 2×2×2 k-mesh changed those of about 120 defects by 0.2% on average and 3% at most. Harder PAW files at 950 eV changed 115 defects' modes by 0.5% on average and 7% at most. Moving every atom changed three defects' by at most 0.2%. A mode near a band's edge can count as local in one cell and not in another, and one can be missed if it's weakly localised, above all in a gap, or if it lies mostly on a displaced neighbour. Under 1,000 cm⁻¹ HSE06's values, which come from its forces, are now and then rough. ", "definitions": "A local mode here lies outside the perfect crystal's phonon bands (over 1% above their top, or in a gap and 2.5% clear of them), and has at least 30% of its kinetic energy on the light atoms and their neighbours. The defect's other atoms may have modes of their own, which are given apart, and only where they were calculated and lie over 2% above the bands. The point group is that of the atoms within about 3 Å of the defect, to 0.05 Å. Modes that it makes degenerate are given as one, at their mean, since the cell's shape and its k-points can split them, and can lower the point group too. Wavenumbers are harmonic unless they're called anharmonic, and are for each element's commonest isotope. Whether a mode shows in infrared absorption or Raman scattering isn't calculated. A light atom's force constants and own wavenumbers are with every other atom held, along its three principal axes, and aren't lines of a spectrum. Its quartiles are those of the wavenumbers among which its kinetic energy along that axis is shared once all atoms move. Inside the host's bands these are rough, since they rest mostly on the perfect crystal's force constants, and are no sharp lines. A small v is a vacancy.", "notes": ["In the search this charge was not stable in r²SCAN, so it may not occur in equilibrium."], "structure_in_r²SCAN": {"shape": "One O lies 0.58 Å from a 3-fold site of N, with 1 C at 1.38 Å and 2 Si at 1.79 to 1.81 Å. One C lies between the sites, with 1 O at 1.38 Å, 1 N at 1.47 Å and 1 Si at 1.85 Å. Those two atoms are 1.38 Å apart.", "point_group": "C1", "atoms_Å": {"O#1": "0.000 0.000 0.000", "C#2": "0.985 0.334 0.906", "N#3": "0.658 0.223 2.338", "Si#4": "-1.173 1.342 -0.122", "Si#5": "0.248 -1.793 -0.122", "Si#6": "2.462 1.071 0.065"}, "largest_force_left_eV/Å": 0.006}, "electrons_in_r²SCAN": {"net_spin_μB": 1, "moments_in_the_atoms'_spheres_μB": {"C#2": 0.47}, "least_gap_within_one_spin_at_the_k_point_eV": 2.46, "energies_of_other_net_spins_above_it_unrelaxed_eV": {"3 μB": 5.14}}, "top_of_the_host's_phonon_bands_in_r²SCAN": "1121 cm⁻¹, from the force constants of a perfect cell of 168 sites. Those lack the long-range field of the longest longitudinal optical waves, which may lie higher, or in a gap. Without that field a gap among the optical bands can also close, and a mode in it then isn't listed.", "local_modes": [{"r²SCAN_wavenumber_cm⁻¹": 1221, "degeneracy": 1, "lies": "9% above the host's phonon bands", "motion": "It's shared by O#1 and C#2.", "shares_of_its_kinetic_energy": {"C#2": 0.64, "O#1": 0.26, "Si#6": 0.02}, "moves_for_a_longest_of_1": {"O#1": "-0.45 -0.13 -0.29", "C#2": "0.91 0.33 0.26", "N#3": "-0.14 -0.04 0.05", "Si#6": "-0.06 -0.06 0.09"}, "changes_of_bonds_with_those_moves": {"O#1–C#2": 1.45, "C#2–Si#6": -0.84, "O#1–Si#4": -0.19}, "direction_of_C#2's_move": "75° from the c axis", "isotopes_in_r²SCAN": [{"change": "¹³C in place of ¹²C at C#2", "wavenumber_cm⁻¹": 1192, "shift_cm⁻¹": -29.7}, {"change": "¹⁸O in place of ¹⁶O at O#1", "wavenumber_cm⁻¹": 1204, "shift_cm⁻¹": -17.1}], "by_method_cm⁻¹": {"r²SCAN": 1221, "HSE06": 1266, "PBEsol": 1201, "RPBE": 1190}, "methods'_range_as_%_of_their_mean": 6.2}, {"r²SCAN_wavenumber_cm⁻¹": 761, "degeneracy": 1, "lies": "in the gap between the host's phonon bands, from 735 to 854 cm⁻¹, but so near them that the longest longitudinal optical waves, which the cell lacks, may reach it", "shares_of_its_kinetic_energy": {"N#3": 0.51, "O#1": 0.16, "C#2": 0.03, "Si#4": 0.03}, "moves_for_a_longest_of_1": {"O#1": "-0.29 -0.03 -0.43", "C#2": "-0.26 -0.05 -0.08", "N#3": "0.63 0.17 0.76", "Si#4": "0.13 0.04 0.10", "Si#5": "-0.02 0.01 0.10", "Si#6": "0.07 0.03 0.03"}, "changes_of_bonds_with_those_moves": {"O#1–C#2": 0.25, "C#2–N#3": 0.6, "C#2–Si#6": 0.25, "O#1–Si#4": -0.26}, "isotopes_in_r²SCAN": [{"change": "¹³C in place of ¹²C at C#2", "wavenumber_cm⁻¹": 760, "shift_cm⁻¹": -1.1}, {"change": "¹⁸O in place of ¹⁶O at O#1", "wavenumber_cm⁻¹": 754, "shift_cm⁻¹": -6.7}, {"change": "¹⁵N in place of ¹⁴N at N#3", "no_value": "It then mixes with other modes, or no longer counts as local."}], "by_method_cm⁻¹": {"r²SCAN": 761, "HSE06": 778, "PBEsol": 749, "RPBE": 746}, "methods'_range_as_%_of_their_mean": 4.2}], "light_atoms_in_r²SCAN": [{"atom": "C#2", "neighbours_Å": {"O#1": 1.38, "N#3": 1.473, "Si#6": 1.853}, "principal_axes": [{"axis": "-0.93 -0.34 -0.14", "force_constant_eV/Å²": 48.5, "own_wavenumber_cm⁻¹": 1049, "quartiles_cm⁻¹": [690, 1220, 1220]}, {"axis": "-0.11 -0.10 0.99", "force_constant_eV/Å²": 33.0, "own_wavenumber_cm⁻¹": 865, "quartiles_cm⁻¹": [500, 980, 1040]}, {"axis": "-0.35 0.94 0.06", "force_constant_eV/Å²": 8.37, "own_wavenumber_cm⁻¹": 436, "quartiles_cm⁻¹": [370, 430, 470]}]}, {"atom": "O#1", "neighbours_Å": {"C#2": 1.38, "Si#4": 1.787, "Si#5": 1.815}, "principal_axes": [{"axis": "-0.79 -0.19 -0.59", "force_constant_eV/Å²": 39.2, "own_wavenumber_cm⁻¹": 817, "quartiles_cm⁻¹": [500, 670, 1220]}, {"axis": "0.23 -0.97 0.01", "force_constant_eV/Å²": 18.8, "own_wavenumber_cm⁻¹": 565, "quartiles_cm⁻¹": [540, 580, 610]}, {"axis": "-0.57 -0.13 0.81", "force_constant_eV/Å²": 9.6, "own_wavenumber_cm⁻¹": 404, "quartiles_cm⁻¹": [280, 350, 430]}]}], "bonds_by_method_Å": {"O#1–C#2": {"r²SCAN": 1.38, "HSE06": 1.37, "PBEsol": 1.379, "RPBE": 1.387}}, "host_crystal": {"primitive_cell_Å": ["0.0000 0.0000 -2.9061", "3.8027 -6.5865 0.0000", "-7.6055 0.0000 0.0000"], "supercell_matrices": {"84 sites": [[2, 1, 0], [2, -1, -1], [-2, 0, -1]]}}, "run_times": ["r²SCAN relaxation, force constants and local modes, in VASP, in the small cell (85 atoms): 3,036 s on 16 vCPUs (AMD EPYC).", "HSE06 relaxation and displacements, in VASP, in the small cell (85 atoms): 1,311 s on 32 vCPUs (Intel Xeon).", "PBEsol relaxation and displacements, in VASP, in the small cell (85 atoms): 393 s on 16 vCPUs (Intel Xeon).", "RPBE relaxation and displacements, in VASP, in the small cell (85 atoms): 327 s on 16 vCPUs (AMD EPYC).", "r²SCAN single point at another spin, in VASP, in the small cell (85 atoms): 131 s on 16 vCPUs (AMD EPYC)."]}